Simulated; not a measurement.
{"formula": "Ba3(BH4)3(BO3)", "space_group": "Cmc2_1", "property": "effective masses", "method": {"name": "r²SCAN without spin–orbit coupling or phonons, as the bare bands' conductivity masses, averaged over each edge's carriers at 300 K", "program": "The DFT code and BoltzTraP2 26.3.1", "known_error": "We have no test on bands as narrow as its holes', whose masses depend strongly on the functional, and whose real carriers often hop as small polarons, while in our tests the electrons' masses of 12 semiconductors were 8% off HSE06's."}, "notes": ["A carrier's mass is the harmonic mean over directions.", "The distance to the next band is the least at one k-point, among the states within 0.1 eV of the edge.", "The remaining notes are on the crystal's structure and ground state.", "The gap in r²SCAN is typically 20 to 30% too narrow, by our tests."], "structure": {"cell": {"a": 9.905, "b": 8.878, "c": 13.152}, "sites": [["Ba", "4a", 0, 0.0641, 0], ["Ba", "8b", 0.2343, 0.2233, 0.2665], ["H", "4a", 0, 0.3753, 0.7965], ["H", "4a", 0, 0.4054, 0.3247], ["H", "8b", 0.0991, 0.4861, 0.2022], ["H", "8b", 0.1272, 0.2257, 0.462], ["H", "8b", 0.1745, 0.3236, 0.9746], ["H", "8b", 0.1994, 0.1253, 0.5865], ["H", "8b", 0.239, 0.3424, 0.5572], ["B", "4a", 0, 0.003, 0.2741], ["B", "4a", 0, 0.5005, 0.7568], ["B", "8b", 0.2236, 0.2177, 0.5197], ["O", "4a", 0, 0.109, 0.1969], ["O", "8b", 0.1207, 0.0426, 0.817]], "relaxed_in": "r²SCAN", "starting_structure": "a guess, made by putting other elements into another crystal's structure, and relaxing or resizing it with learned potentials"}, "values": {"electron_mass_mₑ": 0.81, "electron_masses_by_direction_mₑ": {"along c": 0.68, "along a": 0.78, "along b": 1.0}, "electron_density_of_states_mass_mₑ": 0.8, "effective_density_of_conduction_states_at_300_K_per_cm3": 1.8e+19, "conduction_bottom_at": "Γ", "distance_to_the_next_conduction_band_eV": 0.29, "hole_mass_mₑ": 3.8, "hole_masses_by_direction_mₑ": {"along c": 3.6, "along a": 3.7, "along b": 4.2}, "hole_density_of_states_mass_mₑ": 3.4, "effective_density_of_valence_states_at_300_K_per_cm3": 1.6e+20, "valence_top_at": "Γ", "distance_to_the_next_valence_band_eV": 0.0}, "ground_state": {"method": "r²SCAN", "program": "dft", "energy_above_hull_meV_per_atom": 0, "magnetic_order": "none"}, "run_times": {"this_property": ["r²SCAN single point with band energies, 5 runs (44 atoms, 16 k-points): from 21 s (bands at 27 k-points) to 2.1 min (bands at 320 k-points) on 16 vCPUs, summing to 5.0 min.", "BoltzTraP2, band interpolation and Boltzmann transport (44 atoms, 4 bands, 272 irreducible k-points): 4 s on 4 vCPUs (AMD EPYC).", "Together these used 80 vCPU-minutes."]}}